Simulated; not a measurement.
{"series": "Pairs of Cu on a site of Ga with a defect on a site of As in zinc-blende GaAs, at the charge -1", "what_changes": "the partner", "about": "These values are gathered from the members' own records, and the series may have further members that aren't given here. A pair of members is compared in the methods that have both. The methods disagree on it if two put it in opposite orders, each by more than any stated margin, and it's otherwise too close to tell if one is within that margin. Signs are counted likewise. A percentage is null where the mean size is within the margin. Agreement between methods doesn't show that they're right.", "quantities": [{"quantity": "the relaxation volume with the Fermi level tied to the valence band's edge, in Å³", "methods_and_checks": ["Plane-wave PAW DFT, from supercells' stresses, with each method on its own lattice. Against measurements, and as a share of their mean size, HSE06 missed the volumes of 12 dopants in Si, Ge, GaAs and diamond by 20% on average, the pressure shifts of 16 levels in Si, Ge, GaAs and InP by 19%, and the traceless dipoles of 6 defects in Si and diamond by 26%, with every clear sign right. Most of those levels' shifts are largely the band's own. No other host was checked, and so no oxide or nitride."], "members": [{"member": "Ga on a site of As", "HSE06": -0.1, "DD-r²SCAN": -1.8, "r²SCAN": -2.7, "HSEsol": -1.7}, {"member": "N on a site of As", "HSE06": -33.9, "DD-r²SCAN": -33.5, "r²SCAN": -34.2}, {"member": "O on a site of As", "HSE06": -20.1, "DD-r²SCAN": -20.6, "r²SCAN": -20.7}, {"member": "S on a site of As", "HSE06": -9.7, "DD-r²SCAN": -10.1, "r²SCAN": -10.6}, {"member": "Se on a site of As", "HSE06": -3.0, "DD-r²SCAN": -3.3, "r²SCAN": -3.7}, {"member": "Si on a site of As", "HSE06": -6.6, "DD-r²SCAN": -7.0, "r²SCAN": -7.6}, {"member": "Te on a site of As", "HSE06": 6.8, "DD-r²SCAN": 6.6, "r²SCAN": 6.3}, {"member": "a vacancy of As", "HSE06": -14.2, "DD-r²SCAN": -14.8, "r²SCAN": -15.4}], "agreement": {"margin": 0.7, "all methods": {"on_each_member's_sign": {"agree": 7, "disagree": 0, "too_close_to_tell": 1}, "on_each_pair's_order": {"agree": 28, "disagree": 0}}, "DD-r²SCAN against HSE06": {"on_each_member's_sign": {"agree": 7, "disagree": 0, "too_close_to_tell": 1}, "on_each_pair's_order": {"agree": 28, "disagree": 0}, "mean_difference": -0.463, "mean_absolute_difference_as_percent_of_the_mean_size": 4.8, "mean_absolute_difference_in_changes_between_members_as_percent_of_their_mean_size": 4.1}, "r²SCAN against HSE06": {"on_each_member's_sign": {"agree": 7, "disagree": 0, "too_close_to_tell": 1}, "on_each_pair's_order": {"agree": 28, "disagree": 0}, "mean_difference": -0.975, "mean_absolute_difference_as_percent_of_the_mean_size": 8.3, "mean_absolute_difference_in_changes_between_members_as_percent_of_their_mean_size": 5.0}}}]}